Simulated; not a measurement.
{"series": "Wet etching by water, helped by NH₄⁺, with 3 further water molecules: Si–OSiH₃, with F or CH₃ on the centre", "what_changes": "the number of CH₃ groups on the centre", "about": "These values are gathered from the members' own records, and the series may have further members that aren't given here. A pair of members is compared in the methods that have both. The methods disagree on it if two put it in opposite orders, each by more than any stated margin, and it's otherwise too close to tell if one is within that margin. Signs are counted likewise. A percentage is null where the mean size is within the margin. Agreement between methods doesn't show that they're right.", "quantities": [{"quantity": "the free-energy barrier at 25 °C, in kJ/mol, as the largest rise from the separate reactants, their complex or an intermediate", "methods_and_checks": ["Each cluster is a free molecule, whose name gives the bond that breaks after a dash, or as atoms 1 and 2 of its SMILES, and one step's rate isn't a film's etch rate. The functionals' values are def2-TZVPD single points by PySCF 2.15.1, in SMD water unless another continuum is named, on B3LYP-D4's structures, which a learned potential proposed, and with B3LYP-D4's vibrations. Any CCSD(T) is Psi4 1.11's DLPNO, with MP2's correction to the basis limit and ωB97M-V's solvation. The separate reactants are the cluster alone, and the etchant with its waters, each at 1 mol/L but for water, which is pure. Every method's barrier is along the path whose top is the lowest found by ωB97M-V, though it may start from a minimum beside that path, and every method's highest free energy is on that same path, which needn't be the lowest by the other methods. These calculations missed their check against measurements. ωB97M-V's barriers are 13 kJ/mol (17%) off on average for molecules in water, and order 49 of 53 clearly different pairs rightly, but its differences are about as far off as the measured ones are large. Against films' etch rates it's 27 kJ/mol (30%) off for Si, Ge and their compounds, and 44 (54%) too low for metals' oxides. It orders only 24 of 35 clear pairs of films rightly, and wrongly makes nitride faster than silica in dilute HF, and Ge slower than Si in H₂O₂.", "Water's own path also runs in such a bath, so a barrier above water's doesn't mean that this etchant slows the step."], "members": [{"member": "SiF₃–OSiH₃", "note": "Associative.", "ωB97M-V": 50.5, "PBE0-D3(BJ)": 50.0, "r²SCAN-D4": 38.9, "LC-ωPBE-D3(BJ)": 56.2, "ωB97M-V in C-PCM": 59.6}, {"member": "Si(CH₃)₃–OSiH₃", "note": "Direct.", "ωB97M-V": 128.5, "PBE0-D3(BJ)": 125.3, "r²SCAN-D4": 119.7, "LC-ωPBE-D3(BJ)": 131.7, "ωB97M-V in C-PCM": 132.1}], "agreement": {"margin": 4.0, "all methods": {"on_each_member's_sign": {"agree": 2, "disagree": 0}, "on_each_pair's_order": {"agree": 1, "disagree": 0}}, "PBE0-D3(BJ) against ωB97M-V": {"on_each_member's_sign": {"agree": 2, "disagree": 0}, "on_each_pair's_order": {"agree": 1, "disagree": 0}, "mean_difference": -1.85, "mean_absolute_difference_as_percent_of_the_mean_size": 2.1, "mean_absolute_difference_in_changes_between_members_as_percent_of_their_mean_size": 3.5}, "r²SCAN-D4 against ωB97M-V": {"on_each_member's_sign": {"agree": 2, "disagree": 0}, "on_each_pair's_order": {"agree": 1, "disagree": 0}, "mean_difference": -10.2, "mean_absolute_difference_as_percent_of_the_mean_size": 11.4, "mean_absolute_difference_in_changes_between_members_as_percent_of_their_mean_size": 3.6}, "LC-ωPBE-D3(BJ) against ωB97M-V": {"on_each_member's_sign": {"agree": 2, "disagree": 0}, "on_each_pair's_order": {"agree": 1, "disagree": 0}, "mean_difference": 4.45, "mean_absolute_difference_as_percent_of_the_mean_size": 5.0, "mean_absolute_difference_in_changes_between_members_as_percent_of_their_mean_size": 3.2}, "ωB97M-V in C-PCM against ωB97M-V": {"on_each_member's_sign": {"agree": 2, "disagree": 0}, "on_each_pair's_order": {"agree": 1, "disagree": 0}, "mean_difference": 6.35, "mean_absolute_difference_as_percent_of_the_mean_size": 7.1, "mean_absolute_difference_in_changes_between_members_as_percent_of_their_mean_size": 7.1}}}, {"quantity": "the path's highest free energy above the separate reactants at 25 °C, in kJ/mol", "methods_and_checks": ["Each cluster is a free molecule, whose name gives the bond that breaks after a dash, or as atoms 1 and 2 of its SMILES, and one step's rate isn't a film's etch rate. The functionals' values are def2-TZVPD single points by PySCF 2.15.1, in SMD water unless another continuum is named, on B3LYP-D4's structures, which a learned potential proposed, and with B3LYP-D4's vibrations. Any CCSD(T) is Psi4 1.11's DLPNO, with MP2's correction to the basis limit and ωB97M-V's solvation. The separate reactants are the cluster alone, and the etchant with its waters, each at 1 mol/L but for water, which is pure. Every method's barrier is along the path whose top is the lowest found by ωB97M-V, though it may start from a minimum beside that path, and every method's highest free energy is on that same path, which needn't be the lowest by the other methods. These calculations missed their check against measurements. ωB97M-V's barriers are 13 kJ/mol (17%) off on average for molecules in water, and order 49 of 53 clearly different pairs rightly, but its differences are about as far off as the measured ones are large. Against films' etch rates it's 27 kJ/mol (30%) off for Si, Ge and their compounds, and 44 (54%) too low for metals' oxides. It orders only 24 of 35 clear pairs of films rightly, and wrongly makes nitride faster than silica in dilute HF, and Ge slower than Si in H₂O₂.", "Water's own path also runs in such a bath, so a barrier above water's doesn't mean that this etchant slows the step."], "members": [{"member": "SiF₃–OSiH₃", "ωB97M-V": 50.5, "PBE0-D3(BJ)": 50.0, "r²SCAN-D4": 38.9, "LC-ωPBE-D3(BJ)": 56.2, "ωB97M-V in C-PCM": 59.6}, {"member": "Si(CH₃)₃–OSiH₃", "ωB97M-V": 128.5, "PBE0-D3(BJ)": 125.3, "r²SCAN-D4": 119.7, "LC-ωPBE-D3(BJ)": 131.7, "ωB97M-V in C-PCM": 132.1}], "agreement": {"margin": 4.0, "all methods": {"on_each_member's_sign": {"agree": 2, "disagree": 0}, "on_each_pair's_order": {"agree": 1, "disagree": 0}}, "PBE0-D3(BJ) against ωB97M-V": {"on_each_member's_sign": {"agree": 2, "disagree": 0}, "on_each_pair's_order": {"agree": 1, "disagree": 0}, "mean_difference": -1.85, "mean_absolute_difference_as_percent_of_the_mean_size": 2.1, "mean_absolute_difference_in_changes_between_members_as_percent_of_their_mean_size": 3.5}, "r²SCAN-D4 against ωB97M-V": {"on_each_member's_sign": {"agree": 2, "disagree": 0}, "on_each_pair's_order": {"agree": 1, "disagree": 0}, "mean_difference": -10.2, "mean_absolute_difference_as_percent_of_the_mean_size": 11.4, "mean_absolute_difference_in_changes_between_members_as_percent_of_their_mean_size": 3.6}, "LC-ωPBE-D3(BJ) against ωB97M-V": {"on_each_member's_sign": {"agree": 2, "disagree": 0}, "on_each_pair's_order": {"agree": 1, "disagree": 0}, "mean_difference": 4.45, "mean_absolute_difference_as_percent_of_the_mean_size": 5.0, "mean_absolute_difference_in_changes_between_members_as_percent_of_their_mean_size": 3.2}, "ωB97M-V in C-PCM against ωB97M-V": {"on_each_member's_sign": {"agree": 2, "disagree": 0}, "on_each_pair's_order": {"agree": 1, "disagree": 0}, "mean_difference": 6.35, "mean_absolute_difference_as_percent_of_the_mean_size": 7.1, "mean_absolute_difference_in_changes_between_members_as_percent_of_their_mean_size": 7.1}}}]}